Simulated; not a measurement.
{"property": "nucleation of a metal on a surface: a small cluster, flat against heaped", "metal": "Pt", "atoms": 3, "substrate": "Ir(111)", "series": ["Pt clusters on Ir(111), by the number of atoms", "Clusters of 3 atoms on Ir(111), by the metal", "Clusters of 3 Pt atoms, by the substrate"], "slab": "The slab was cut from the bulk crystal, and its lowest 32 atoms are held. Its cell has 64 atoms.", "method": "Plane-wave PAW DFT, with a dipole correction, a 3×3 k-mesh and 0.15 eV of Gaussian smearing, from which the energies are extrapolated to none. r²SCAN+rVV10 (cutoff 570 eV) chose the structures. RPBE (420 eV) and PBEsol (420 eV) relaxed those again wherever they give a value, with no wider search. Each of these has its own lattice constant. In the DFT code each final energy had a search for lower electronic states with collinear spins, which doesn't try every magnetic order. There is no spin–orbit, zero-point or thermal term, and no vibrations were calculated. The free atom is in each method's lowest state, which needn't be the real atom's.", "search": "The learned potentials PET-MAD-S v1.6.0 and PET-OMat-S v1.0.0 (with D3) relaxed 200 random, grown and altered starts, and any that split or came within 4.3 Å of its periodic image was dropped. r²SCAN+rVV10 at 450 eV on a 2×2 k-mesh shifted off Γ began to relax 14 of their low structures, and went on with 5, of which 3 had the full settings. A potential also chose some of the relaxations' steps, but every structure here ends on DFT's own forces (at most 0.06 eV/Å, or 0.08 in the other relaxed methods).", "definitions": "A cluster is heaped if an atom sits on top of others, or stands over 1.2 Å above one and clearly further from the slab, so an upright one counts. Any other is called flat, and can be tilted, puckered or even three-dimensional. Either may be a saddle. One under which a bond of the slab has parted counts apart, as reacted. Reactions, alloying and defects weren't searched for. But for their difference, the energies are of the lower of flat and heaped, and a positive binding is a gain.", "known_errors": "This method missed our own marks against measurements. In r²SCAN+rVV10, dimers' binding on metals had a median error of 47% (0.09 eV; always guessing the measured median gives 34%), too strong in 6 of 14, with the right sign in 10 of 11 changes over 0.1 eV. Lone atoms' binding, nearly all on metals, had a median error of 26% (0.53 eV; always guessing the measured median gives 15%), too strong in 21 of 26, with the right sign in 48 of 62 changes over 0.1 eV. Whether the flat cluster of six is the lower gave the observed wetting in 50 of 59 pairs, and wrongly said 'wets' in 9 and 'does not wet' in 0, while guessing that metals alone are wetted gets 50. No nitride, silica or passivated face was among these. A search of twice the effort from another seed, on 25 random pairs of this sort, ended over 0.1 eV lower for 8 of 129 structures and as much higher for 1 (by at most 1.2 eV, or 11% of that one's binding against free atoms). It found 6 forms that the first hadn't, and missed 3. With a denser mesh (and a metal one layer thicker) or a wider sheet, the binding per atom of 12 clusters of four against free atoms moved by at most 0.09 eV (2%). Heaped less flat moved by at most 0.11 eV (10% of its mean size), but for one case whose new search missed the lowest heap, by 2.0 eV.", "doubts": ["Some of these results are doubtful; see the notes after them."], "energies_eV": {"heaped less flat, for the whole cluster (positive if flat is lower)": {"r²SCAN+rVV10": 1.6, "RPBE": 1.21, "PBEsol": 1.61}, "binding per atom, against lone adatoms": {"r²SCAN+rVV10": 0.33, "RPBE": 0.24, "PBEsol": 0.36}, "binding of the last atom, against a lone adatom": {"r²SCAN+rVV10": 0.69, "RPBE": 0.53, "PBEsol": 0.72}, "energy per atom over the bulk metal": {"r²SCAN+rVV10": 0.61, "RPBE": 0.36, "PBEsol": 0.66}, "binding per atom, against free atoms": {"r²SCAN+rVV10": 5.5, "RPBE": 4.47, "PBEsol": 5.76}}, "agreement_on_the_sign": {"heaped less flat, for the whole cluster (positive if flat is lower)": "all 3 methods agree", "binding per atom, against lone adatoms": "all 3 methods agree"}, "structures_in_r²SCAN+rVV10": {"surface_cell_ang": [[10.84, 0.0], [5.42, 9.39]], "flat": {"shape": "a line", "raised_atoms": 0, "distances_between_neighbours_ang": [2.59, 2.59], "each_atom's_nearest_in_the_slab_ang": ["Ir 2.54, Ir 2.59, Ir 2.71", "Ir 2.57, Ir 2.68, Ir 2.68", "Ir 2.54, Ir 2.59, Ir 2.71"], "heights_over_the_clean_slab's_highest_atom_but_H_ang": [2.1, 2.12, 2.1], "largest_move_of_a_slab_atom_but_H_ang": 0.07, "bader_charge_e": -0.43, "atoms'_Hirshfeld_moments_muB": [0.0, 0.0, 0.0], "moment_of_the_cell_muB": 0.0, "work_function_eV": 4.95, "binding_within_the_cluster_lifted_off_and_frozen_eV": 5.63, "binding_of_that_frozen_cluster_to_the_slab_eV": 10.87, "distance_to_its_periodic_image_ang": 5.7, "atoms_from_its_middle_ang": ["Pt -2.59 0.00 -0.01", "Pt 0.00 -0.01 0.01", "Pt 2.59 0.00 -0.01"], "nearest_slab_atoms_ang": ["Ir 2.73 1.48 -2.07", "Ir -2.73 1.48 -2.07", "Ir 0.00 1.48 -2.08", "Ir -1.37 -0.97 -2.08", "Ir 1.37 -0.97 -2.08", "Ir 4.08 -0.93 -2.06", "Ir -4.09 -0.93 -2.06"]}, "heaped": {"shape": "planar", "raised_atoms": 1, "distances_between_neighbours_ang": [2.45, 2.46], "each_atom's_nearest_in_the_slab_ang": ["Ir 2.49, Ir 2.53, Ir 2.73", "Ir 2.50, Ir 2.54, Ir 2.71", "Ir 3.98"], "heights_over_the_clean_slab's_highest_atom_but_H_ang": [2.04, 2.07, 3.74], "largest_move_of_a_slab_atom_but_H_ang": 0.08, "bader_charge_e": -0.31, "atoms'_Hirshfeld_moments_muB": [0.0, 0.0, 0.0], "moment_of_the_cell_muB": 0.0, "work_function_eV": 5.26, "binding_within_the_cluster_lifted_off_and_frozen_eV": 6.15, "binding_of_that_frozen_cluster_to_the_slab_eV": 8.75, "distance_to_its_periodic_image_ang": 7.4, "atoms_from_its_middle_ang": ["Pt -0.61 -1.66 -0.58", "Pt 0.63 1.67 -0.55", "Pt -0.03 0.00 1.13"], "nearest_slab_atoms_ang": ["Ir 0.75 -1.19 -2.62", "Ir -0.69 1.18 -2.62", "Ir -2.07 -1.18 -2.58", "Ir 2.09 1.17 -2.57", "Ir 0.70 3.51 -2.54", "Ir -0.66 -3.56 -2.54"]}}, "lone_adatom": {"binding_against_the_free_atom_eV": {"r²SCAN+rVV10": 5.17, "RPBE": 4.22, "PBEsol": 5.4}, "in_r²SCAN+rVV10": {"each_atom's_nearest_in_the_slab_ang": ["Ir 2.56, Ir 2.56, Ir 2.56"], "heights_over_the_clean_slab's_highest_atom_but_H_ang": [2.04], "largest_move_of_a_slab_atom_but_H_ang": 0.05, "bader_charge_e": -0.15, "atoms'_Hirshfeld_moments_muB": [0.0], "moment_of_the_cell_muB": 0.0, "work_function_eV": 5.15}}, "free_atom's_unpaired_electrons": {"r²SCAN+rVV10": 2.0, "RPBE": 2.0, "PBEsol": 2.0}, "bulk_metal_cohesive_energy_eV": {"r²SCAN+rVV10": 6.11, "RPBE": 4.83, "PBEsol": 6.41}, "clean_slab_in_r²SCAN+rVV10": {"work_function_eV": 5.57}, "other_runs": "Those of the lone adatom, the clean slab and the other references are in this pair's record of two atoms, and each smaller cluster's in its own.", "notes_on_the_results": {"doubts": ["The program questioned the state or energy of the free atom in PBEsol (fractionally_occupied_shell)."]}, "run_times": ["search for a cluster's structures on the learned potential PET-MAD-S v1.6.0 (67 atoms): 170 s on 8 vCPUs (Intel Xeon).", "search for a cluster's structures on the learned potential PET-OMat-S v1.0.0 (67 atoms): 237 s on 8 vCPUs (AMD EPYC).", "r²SCAN+rVV10 points of a first look at a cluster (first steps chosen on PET-MAD-S v1.6.0, corrected to them), in the DFT code, 9 runs (67 atoms): 84 to 381 s each on 8 vCPUs (AMD EPYC, AMD EPYC 9755, Intel Xeon).", "r²SCAN+rVV10 points of a first look at a cluster (first steps chosen on PET-OMat-S v1.0.0, corrected to them), in the DFT code, 5 runs (67 atoms): 122 to 261 s each on 8 vCPUs (Intel Xeon).", "r²SCAN+rVV10 points that relax a cluster, with the search for lower states (first steps chosen on PET-OMat-S v1.0.0, corrected to them), in the DFT code (67 atoms): 1,562 s on 16 vCPUs (AMD EPYC).", "r²SCAN+rVV10 points that relax a cluster, with the search for lower states (first steps chosen on PET-MAD-S v1.6.0, corrected to them), in the DFT code, 2 runs (67 atoms): 3,955 to 7,972 s each on 16 vCPUs (Intel Xeon).", "RPBE points that relax a cluster, with the search for lower states (first steps chosen on PET-OMat-S v1.0.0, corrected to them), in the DFT code (67 atoms): 330 s on 16 vCPUs (Intel Xeon).", "PBEsol points that relax a cluster, with the search for lower states (first steps chosen on PET-OMat-S v1.0.0, corrected to them), in the DFT code (67 atoms): 431 s on 16 vCPUs (Intel Xeon).", "r²SCAN+rVV10 single points of a cluster lifted off its slab, with the search for lower states, in the DFT code, 2 runs (3 atoms): 354 to 641 s each on 8 vCPUs (AMD EPYC).", "RPBE points that relax a cluster, with the search for lower states (first steps chosen on PET-MAD-S v1.6.0, corrected to them), in the DFT code (67 atoms): 379 s on 16 vCPUs (AMD EPYC).", "PBEsol points that relax a cluster, with the search for lower states (first steps chosen on PET-MAD-S v1.6.0, corrected to them), in the DFT code (67 atoms): 329 s on 16 vCPUs (Intel Xeon)."]}